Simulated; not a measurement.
{"formula": "Ca7Pd4Sn13", "space_group": "P4/m", "property": "plasma frequency and Fermi velocity", "method": {"name": "r²SCAN", "program": "The DFT code and BoltzTraP2 26.3.1", "known_error": "In our tests on 28 metals, its plasma frequencies missed the measured ones by 13% in the median and were mostly too high, most of all in the magnets Fe and FeSn, at 1.7 and 2.6 times the measured."}, "notes": ["BoltzTraP2 interpolated the bands from 358 irreducible k-points. The sums over the Fermi surface are at 300 K, without spin–orbit coupling. The plasma frequency is Drude's, unscreened. All electrons are taken to have one mean free path λ, which isn't calculated. Correlations that make electrons heavier are left out."], "structure": {"cell": {"a": 11.438, "c": 4.669}, "sites": [["Ca", "1a", 0, 0, 0], ["Ca", "2f", 0, 0.5, 0.5], ["Ca", "4k", 0.3335, 0.3326, 0.5], ["Pd", "4j", 0.1185, 0.7172, 0], ["Sn", "1c", 0.5, 0.5, 0], ["Sn", "4j", 0.115, 0.2855, 0], ["Sn", "4j", 0.2217, 0.5086, 0], ["Sn", "4k", 0.0732, 0.8157, 0.5]], "relaxed_in": "r²SCAN", "starting_structure": "a guess, made by putting other elements into another crystal's structure, and relaxing or resizing it with learned potentials"}, "values": {"plasma_frequency_eV": 2.61, "rms_fermi_velocity_1e5_m_per_s": 4.06, "resistivity_times_mean_free_path_1e-16_ohm_m2": 31.1, "lowest_plasma_frequency_eV": 2.04, "highest_plasma_frequency_eV": 3.48, "resistivity_times_mean_free_path_along_best_axis_1e-16_ohm_m2": 18.2, "resistivity_times_mean_free_path_along_worst_axis_1e-16_ohm_m2": 48.3}, "ground_state": {"method": "r²SCAN", "program": "dft", "energy_above_hull_meV_per_atom": 20, "magnetic_order": "none"}, "notes_on_the_results": {"notes": ["The plasma frequency is 2.04 eV in the ab plane and 3.48 along c, with a root mean square of 2.61. On their own k-mesh, these sums have 0.40 states per eV and atom at the Fermi level.", "The resistivity times λ is 48.3 × 10⁻¹⁶ Ω m² in the ab plane and 18.2 along c, with a harmonic mean of 31.1."]}, "run_times": {"this_property": ["r²SCAN single point with band energies, 7 runs (24 atoms, 80 k-points): from 45 s (bands at 24 k-points) to 2.9 min (bands at 320 k-points) on 16 vCPUs (Intel Xeon), summing to 13 min.", "BoltzTraP2, band interpolation and Boltzmann transport, 4 runs (24 atoms, 11 bands): from 2 s (24 irreducible k-points) to 4 s (358 irreducible k-points) on 4 vCPUs (AMD EPYC), summing to 13 s.", "Together these used 3.5 vCPU-hours."]}}